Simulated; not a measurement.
{"title": "Ordered monolayers of R–C≡CH (R = octyl) on Si(110), with one H on each top Si atom", "method": "Plane-wave PAW DFT in VASP 6.6.1, at 0 K with no vibrations. rev-vdW-DF2 relaxed the structures, and r²SCAN+rVV10, optB88-vdW and BEEF-vdW are single points on those. The three vdW-DFs use VASP's recommended PAW datasets at 500 eV, and r²SCAN+rVV10 harder ones at 600 eV. The single points have real-space projectors, a dipole correction and on a metal a finer mesh of k-points than the relaxations. Smearing is Gaussian, of 0.15 eV on a metal and otherwise 0.03, and energies are extrapolated to none. At each density, rigid molecules with extended chains were packed from random starts, the learned potential PET-MAD-S with D3 relaxed and varied the best of those, and DFT relaxed the lowest few. The free molecule is the lowest of up to four conformers, with its chain extended.", "known_errors": "This kind of calculation missed our marks against measured monolayers, each of which was compared at its measured density, or else at the one with the lowest energy per molecule. For 33 layers the change of work function was off by 0.5 to 0.6 eV (69 to 87%, by the functional), mostly too negative, which is about as poor as guessing one value. Only 8 of those were measured from a clean face, and there rev-vdW-DF2 was off by 0.4 eV (56%). The tilts of 22 were off by 23° (109%), mostly too large. The thicknesses of 13 were off by 18%, and the densities of 18 by 19%, both mostly too small. The energies are unchecked. A second, harder search of 55 random layers found a packing over 0.1 eV lower for 3 of them, by up to 0.3 eV (16%). It moved their changes of work function, which depend strongly on the packing, by about 0.14 eV (12%) on average, and by up to 1.6 eV. Finer k-points moved 16 layers' energies by at most 0.02 eV (0.3% on average). The layer is a perfect crystal with at most three molecules in its cell, on a flat face. So small a cell can space the heads unevenly, which overstates a layer's crowding. A real layer has disordered chains, domains and pinholes, and may rebuild the face, as thiolates do on Cu, Ag and Au by binding adatoms. The search started from the stated form of the head, with acidic protons free to move, so another form may be lower. No barrier to forming the layer, or to its falling apart, was calculated. The energies leave out the entropy that a gas loses on binding, and any solvent, so they don't by themselves say which density forms. ", "face": {"name": "Si(110), with one H on each top Si atom", "made": "The slab was cut from the bulk crystal, with 5 atomic layers and an H-capped back. The lowest layer and its H are held. It keeps the lattice constants of r²SCAN+rVV10, and was relaxed again in each layer's own cell."}, "molecule": {"formula": "C₁₀H₁₈", "smiles": "C#CCCCCCCCC", "R": "octyl"}, "equation": "Si–H* + R–C≡CH → Si–CH=CHR*", "notation": "* marks what is on the face, and a negative energy is downhill from the clean face and the gas. A tilt is from the face's normal, and the thickness runs from the clean face's highest atom to each molecule's highest, both other than H, and is averaged over the cell's molecules. The change of work function is that of the vacuum level over the face, against that under the slab. It leaves out band bending.", "layers": [{"molecules_per_nm²": 4.79, "area_per_molecule_Å²": 20.9, "molecules_in_the_cell": 2, "k_points": "2×3", "energy_of_the_equation_per_molecule_eV": {"rev-vdW-DF2": -2.59, "r²SCAN+rVV10": -2.65, "optB88-vdW": -2.85, "BEEF-vdW": -2.34}, "energy_per_area_in_rev-vdW-DF2_eV_per_nm²": -12.4, "change_of_work_function_eV": {"rev-vdW-DF2": -1.09, "r²SCAN+rVV10": -1.13, "optB88-vdW": -1.08, "BEEF-vdW": -1.08}, "tilt_of_each_tail_degrees": [28, 29], "thickness_Å": 11.8, "gauche_bonds_within_the_cell's_tails": 0, "each_molecule's_bonds_to_the_face_Å": ["C–Si 1.88", "C–Si 1.89"], "packings_relaxed_with_the_potential": 80, "DFT's_other_packings_above_it_eV_per_molecule": [0.07, 0.08]}, {"molecules_per_nm²": 3.19, "area_per_molecule_Å²": 31.3, "molecules_in_the_cell": 2, "k_points": "2×3", "energy_of_the_equation_per_molecule_eV": {"rev-vdW-DF2": -2.63, "r²SCAN+rVV10": -2.7, "optB88-vdW": -2.87, "BEEF-vdW": -2.35}, "energy_per_area_in_rev-vdW-DF2_eV_per_nm²": -8.4, "change_of_work_function_eV": {"rev-vdW-DF2": -0.76, "r²SCAN+rVV10": -0.78, "optB88-vdW": -0.75, "BEEF-vdW": -0.75}, "tilt_of_each_tail_degrees": [57, 56], "thickness_Å": 8.4, "gauche_bonds_within_the_cell's_tails": 0, "each_molecule's_bonds_to_the_face_Å": ["C–Si 1.87", "C–Si 1.87"], "packings_relaxed_with_the_potential": 80, "DFT's_other_packings_above_it_eV_per_molecule": [0.02, 0.05]}], "between_the_densities": {"molecules_per_nm²_with_the_lowest_energy_per_molecule": {"rev-vdW-DF2": 3.19, "r²SCAN+rVV10": 3.19, "optB88-vdW": 3.19, "BEEF-vdW": 3.19}, "one_density_is_within_0.05_eV_of_the_lowest_in_every_method": true, "energy_of_each_added_molecule_eV": {"from 3.19 to 4.79 per nm²": {"rev-vdW-DF2": -2.5, "r²SCAN+rVV10": -2.6, "optB88-vdW": -2.8, "BEEF-vdW": -2.3}}, "note": "An added molecule's energy is a small difference between two layers, which magnifies their errors several times."}, "structure_of_one_layer": {"molecules_per_nm²": 4.79, "cell_Å": [[7.687, 0.0, 0.0], [0.0, 5.436, 0.0], [0.0, 0.0, 42.0]], "atoms_Å": ["Si 1.92 4.08 2.21 held", "H 1.92 3.20 1.00 held", "Si 0.00 0.00 2.21 held", "H 0.00 0.87 1.00 held", "Si -0.00 1.36 4.14", "Si 1.92 2.72 4.14", "Si 1.93 4.08 6.06", "Si -0.01 5.43 6.06", "Si 3.85 1.35 8.05", "Si 1.92 2.69 7.96", "Si 5.82 4.11 9.98", "Si 3.82 5.38 9.97", "Si 5.77 4.08 2.21 held", "H 5.77 3.20 1.00 held", "Si 3.84 0.00 2.21 held", "H 3.84 0.87 1.00 held", "Si 3.84 1.35 4.15", "Si 5.76 2.72 4.14", "Si 5.75 4.07 6.08", "Si 3.85 5.45 6.09", "Si -0.02 1.37 7.96", "Si 5.76 2.74 8.03", "Si 1.89 4.06 9.86", "H 1.82 3.22 11.11", "Si 0.03 5.48 9.87", "H 0.12 0.93 11.09", "C 6.01 3.10 11.55", "C 6.63 3.55 12.66", "C 6.71 2.79 13.95", "C 5.75 3.40 14.99", "C 5.75 2.70 16.34", "C 4.66 3.24 17.27", "C 4.57 2.53 18.62", "C 3.47 3.10 19.52", "C 3.37 2.39 20.87", "C 2.30 3.01 21.78", "H 5.59 2.08 11.59", "H 7.07 4.55 12.67", "H 7.75 2.82 14.35", "H 6.45 1.73 13.78", "H 4.73 3.37 14.57", "H 5.99 4.47 15.13", "H 5.59 1.61 16.20", "H 6.74 2.80 16.83", "H 4.83 4.33 17.43", "H 3.68 3.17 16.76", "H 4.39 1.45 18.45", "H 5.55 2.60 19.14", "H 2.50 3.03 19.00", "H 3.66 4.18 19.68", "H 3.15 1.32 20.70", "H 4.35 2.42 21.38", "H 2.22 2.47 22.73", "H 2.53 4.06 22.00", "H 1.31 2.98 21.29", "C 3.54 0.84 11.61", "C 3.49 0.18 12.78", "C 3.19 0.79 14.11", "C 2.05 0.09 14.87", "C 1.86 0.65 16.27", "C 0.82 -0.08 17.11", "C 0.69 0.48 18.53", "C -0.33 -0.26 19.39", "C -0.44 0.30 20.81", "C -1.44 -0.45 21.68", "H 3.34 1.92 11.62", "H 3.67 -0.91 12.79", "H 2.94 1.87 13.98", "H 4.10 0.75 14.74", "H 2.28 -1.00 14.93", "H 1.11 0.17 14.29", "H 2.84 0.62 16.81", "H 1.59 1.72 16.20", "H -0.16 -0.04 16.60", "H 1.09 -1.16 17.16", "H 1.68 0.44 19.02", "H 0.42 1.55 18.47", "H -0.06 -1.33 19.44", "H -1.32 -0.22 18.91", "H 0.56 0.28 21.29", "H -0.72 1.37 20.75", "H -1.49 -0.03 22.70", "H -2.45 -0.41 21.24", "H -1.16 -1.51 21.77"]}, "run_times": ["rev-vdW-DF2 relaxation of a molecule in VASP, with the learned potential PET-MAD-S choosing the steps (28 atoms): 249 s on 32 vCPUs (AMD EPYC).", "single points of a molecule in VASP, in rev-vdW-DF2, optB88-vdW, BEEF-vdW (28 atoms): 320 s on 32 vCPUs (AMD EPYC).", "single points of a molecule in VASP, in r²SCAN+rVV10 (28 atoms): 280 s on 32 vCPUs (AMD EPYC).", "search over packings with the learned potential PET-MAD-S and D3, 2 runs (84 to 98 atoms): 719 to 858 s each on 32 vCPUs (AMD EPYC, Intel Xeon).", "rev-vdW-DF2 relaxation in VASP, with the learned potential PET-MAD-S choosing the steps, 6 runs (84 to 98 atoms): 186 to 392 s each on 32 vCPUs (AMD EPYC, Intel Xeon).", "rev-vdW-DF2 relaxation in VASP, with the learned potential PET-MAD-S choosing the steps, 6 runs (28 to 42 atoms): 165 to 432 s each on 16 vCPUs (AMD EPYC, Intel Xeon).", "single points in VASP, in rev-vdW-DF2, optB88-vdW, BEEF-vdW, 2 runs (84 to 98 atoms): 267 to 274 s each on 32 vCPUs (AMD EPYC).", "single points in VASP, in r²SCAN+rVV10, 4 runs (28 to 98 atoms): 185 to 468 s each on 32 vCPUs (AMD EPYC).", "single points in VASP, in rev-vdW-DF2, with spin, 2 runs (84 to 98 atoms): 175 to 641 s each on 32 vCPUs (AMD EPYC, Intel Xeon).", "single points in VASP, in rev-vdW-DF2, optB88-vdW, BEEF-vdW, 2 runs (28 to 42 atoms): 287 to 492 s each on 16 vCPUs (AMD EPYC)."]}